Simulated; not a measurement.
{"series": "Thermal ALD on CoAl(110) with AlH(CH3)2", "what_changes": "the metal's precursor", "about": "These values are gathered from the members' own records, and the series may have further members that aren't given here. A pair of members is compared in the methods that have both. The methods disagree on it if two put it in opposite orders, each by more than any stated margin, and it's otherwise too close to tell if one is within that margin. Signs are counted likewise. A percentage is null where the mean size is within the margin. Agreement between methods doesn't show that they're right.", "quantities": [{"quantity": "the lowest temperature at which the precursor by itself goes on depositing its metal, or a carbide, nitride, oxide or phosphide of it, in K", "methods_and_checks": ["Our own mean-field simulations of thermal ALD on one face of the film, every 25 °C from 50 to 650 °C, with rate constants from plane-wave DFT: rev-vdW-DF2's structures and vibrations, and each functional's single points. Doses are 10 Pa of the precursor for 2 s and 100 Pa of each co-reactant for 10 s. optB88-vdW is close kin to rev-vdW-DF2, and RPBE has no dispersion, which can give a molecule a false barrier to landing. The model has only the film's own surface and buries free carbon only where a quantity says so, so it can miss the decomposition that ends a real window. It assumes that by-products never return, so that an uphill cycle can run, that a dose of Si or B limits itself, and that just one layer of a compound film can react in a cycle, and mixes freely. It also assumes that H and a co-reactant's own species don't crowd the precursor's, though in DFT's layers they do. Many windows rest on that, so a note gives rev-vdW-DF2's value with shared crowding where it differs. Each cycle has its own list of steps, whose choice can change a carbon-bearing precursor's growth hundreds of times, and decide whether there is any. A full layer can jam, since a step's products need their whole size in it, which can give a false lack of growth. Growth can be very sensitive to those sizes: making one residue 7% smaller cut one cycle's a hundredfold, and giving fragments that differ only in H their own sizes, in place of one, moved some onsets by over 200 K, in several functionals alike. Growth counts as the film's where it's near its composition, the precursor doesn't go on depositing with its residues, and no one foreign solid stays favoured, with over one atom a nm² of its foreign elements on the face, through all the doses (in unlimited growth, the precursor's) of the last cycle, or of most of the last ones where they swing. One usually is after some dose, so a real film may be impure. Growth doesn't count as self-limited where a longer dose of the precursor, or of a co-reactant with Al or Zn, was found to raise the deposit steeply, to several layers. All four functionals put every checked deposition from a halide, a carbonyl or RuO4 too far uphill, by about half of its enthalpy's mean size, so a lack of growth, or etching, may be false even where they agree. This model missed our pass mark against published processes (70% of each outcome right, and temperatures within 50 K, better than guessing their median and 75% in order). So did an earlier version, whose cases guided its changes. It ran at its own doses, on flat faces, and is fitted to no case, but wasn't built blind to any. Growth counted, self-limited or not, at any temperature that the paper tried, unless one foreign solid stayed favoured. The figures are rev-vdW-DF2's. Its new cases are too few for a pass. Of 6 processes that grew the metal, it grew it in 3, but all of those are just old cases with one more dose. In 6 that grew an oxide or a nitride, it grew no metal, but nothing else either. For 7 precursors, its temperatures of decomposition were a mean 219 K from the published ones (42% of the absolute temperature; +162 K with its sign), or 120 K (23%; +40 K) if their carbon can become graphite, against 85 K for guessing their median. Many of the published ones are only upper bounds, and one is disputed. On the old cases, which are no test of the changes, it grew the metal in 19 of the 24 that did (RPBE in 4, and rev-vdW-DF2 in 2 if every adsorbate crowds every other), and wrongly in 3 of the 11 that didn't. It was off by 78 K (16%; +58 K) in 18 lowest reported temperatures of growth, against 47 K for guessing, and by 267 K (50%; +255 K) in 8 of decomposition, or 126 K (24%; +37 K) with graphite, against 86 K. Temperatures outside 50 to 650 °C count as those ends, and without graphite 9 of the 15 precursors didn't decompose below 650 °C. Most of the processes that grew the metal burn the ligands of Ru, Rh or Ir, and none confirms the model's growth from a chloride, or of a silicide or an aluminide. The model also missed our pass mark on published processes for Co, Cu, Ni, Pt, W and four nitrides, with no silicide or aluminide among them. They were listed beforehand, but the model was then changed after runs on closely related cycles, and a few weren't calculated. In rev-vdW-DF2 it grew the metal in 13 of 15 that did (7 if every adsorbate crowds every other, and 4 in RPBE), though two of those were only a Cu precursor's own decomposition. The count stayed at 13 until more of nitrogen's steps were added, which made it 14, but that came after these results had been seen, so the gain is no test. It grew the metal in just 2 of 12 more that had been set aside as poorer tests. It grew a conducting nitride in 2 of 10 that did, and only from 450 °C. Of 28 that gave an oxide, another nitride or nothing, it wrongly grew the conductor in 11 (4 with that crowding), and nothing in 14. With O₂ or O₃ as the only co-reactant, all 12 processes of Co, Cu, Ni and W really gave oxides, but it gave the metal in 7. It was off by a mean 122 K (23% of the absolute temperature; +89 K with its sign) in 11 lowest reported temperatures of growth, most of all on the nitrides, against 79 K for guessing their median. In 11 temperatures of decomposition, many only bounds and none on Cu or Ni, it was off by 264 K (51%; +264 K), or 135 K (26%; +84 K) with graphite, against 66 K. Those figures count as 650 °C the 2 that didn't grow below that, and the 7 that didn't decompose (1 with graphite)."], "members": [{"member": "Co(CH2CHCH2)(CO)3", "note": "No temperature can be given in RPBE. With shared crowding, 448 K. Any metal from the precursor by itself grows at this compound face's rates, though it would soon cover the face, so such growth may be false. The precursor's carbon has no sink in the model's main runs, so any that stays shuts the face, and limits the growth by assumption. A lack of deposition by the precursor alone, or a window's upper end, is therefore no sign that it's stable. In the other limit, if its carbon can also become graphite with no barrier, which may be too easy, the precursor alone first goes on depositing at 150 °C in rev-vdW-DF2. Only bare C atoms and chains become graphite, so any other fragments can jam the face, and delay that by over 100 K.", "rev-vdW-DF2": 423.0, "r²SCAN+rVV10": 498.0, "optB88-vdW": 398.0}, {"member": "Co(CO)3(NO)", "note": "No temperature can be given in rev-vdW-DF2, r²SCAN+rVV10 and optB88-vdW. Any metal from the precursor by itself grows at this compound face's rates, though it would soon cover the face, so such growth may be false. The precursor's carbon has no sink in the model's main runs, so any that stays shuts the face, and limits the growth by assumption. A lack of deposition by the precursor alone, or a window's upper end, is therefore no sign that it's stable. In the other limit, if its carbon can also become graphite with no barrier, which may be too easy, the precursor alone still stops up to 650 °C in rev-vdW-DF2. Other residues, or fragments that don't reach bare C, can still shut the face, so that is no sign of stability either. Near or below the simulated amounts of N*, DFT's layers rebuild the face or react, so their saturation is unsure, and a real face may go on reacting.", "RPBE": 848.0}, {"member": "Co(EtCp)2", "note": "No temperature can be given in rev-vdW-DF2, r²SCAN+rVV10, optB88-vdW and RPBE. The precursor's carbon has no sink in the model's main runs, so any that stays shuts the face, and limits the growth by assumption. A lack of deposition by the precursor alone, or a window's upper end, is therefore no sign that it's stable. In the other limit, if its carbon can also become graphite with no barrier, which may be too easy, the precursor alone first goes on depositing at 550 °C in rev-vdW-DF2. Only bare C atoms and chains become graphite, so any other fragments can jam the face, and delay that by over 100 K."}, {"member": "Co(Me-amd)2", "note": "No temperature can be given in rev-vdW-DF2, r²SCAN+rVV10, optB88-vdW and RPBE. The precursor's carbon has no sink in the model's main runs, so any that stays shuts the face, and limits the growth by assumption. A lack of deposition by the precursor alone, or a window's upper end, is therefore no sign that it's stable. In the other limit, if its carbon can also become graphite with no barrier, which may be too easy, the precursor alone first goes on depositing at 150 °C in rev-vdW-DF2. Only bare C atoms and chains become graphite, so any other fragments can jam the face, and delay that by over 100 K. Each functional takes free Co(Me-amd)2 at its own lowest spin, with 1 unpaired electron in rev-vdW-DF2, but 3 in r²SCAN+rVV10. On the face they all began from rev-vdW-DF2's spin, so one that favours another may bind it too weakly, by up to several tenths of an eV."}, {"member": "Co(acac)2", "note": "No temperature can be given in rev-vdW-DF2, r²SCAN+rVV10, optB88-vdW and RPBE. The precursor's carbon has no sink in the model's main runs, so any that stays shuts the face, and limits the growth by assumption. A lack of deposition by the precursor alone, or a window's upper end, is therefore no sign that it's stable. In the other limit, if its carbon can also become graphite with no barrier, which may be too easy, the precursor alone first goes on depositing at 600 °C in rev-vdW-DF2. Only bare C atoms and chains become graphite, so any other fragments can jam the face, and delay that by over 100 K. Each functional takes free Co(acac)2 at its own lowest spin, with 1 unpaired electron in rev-vdW-DF2, but 3 in r²SCAN+rVV10. On the face they all began from rev-vdW-DF2's spin, so one that favours another may bind it too weakly, by up to several tenths of an eV."}, {"member": "Co(acac)3", "note": "No temperature can be given in rev-vdW-DF2, r²SCAN+rVV10, optB88-vdW and RPBE. The precursor's carbon has no sink in the model's main runs, so any that stays shuts the face, and limits the growth by assumption. A lack of deposition by the precursor alone, or a window's upper end, is therefore no sign that it's stable. In the other limit, if its carbon can also become graphite with no barrier, which may be too easy, the precursor alone first goes on depositing at 550 °C in rev-vdW-DF2. Only bare C atoms and chains become graphite, so any other fragments can jam the face, and delay that by over 100 K."}, {"member": "Co(iPr-amd)2", "note": "No temperature can be given in rev-vdW-DF2, r²SCAN+rVV10, optB88-vdW and RPBE. As the precursor lands, a ligand already lets go of much of its hold on the metal, so its binding includes that, and its first barriers aren't those of the whole molecule. Whether a search finds such a form is partly chance, and can make similar precursors' binding differ by over 2 eV. The precursor's carbon has no sink in the model's main runs, so any that stays shuts the face, and limits the growth by assumption. A lack of deposition by the precursor alone, or a window's upper end, is therefore no sign that it's stable. In the other limit, if its carbon can also become graphite with no barrier, which may be too easy, the precursor alone first goes on depositing at 475 °C in rev-vdW-DF2. Only bare C atoms and chains become graphite, so any other fragments can jam the face, and delay that by over 100 K. Each functional takes free Co(iPr-amd)2 at its own lowest spin, with 1 unpaired electron in rev-vdW-DF2, but 3 in r²SCAN+rVV10 and 3 in RPBE. On the face they all began from rev-vdW-DF2's spin, so one that favours another may bind it too weakly, by up to several tenths of an eV."}, {"member": "Co(iPr-dad)2", "note": "No temperature can be given in rev-vdW-DF2, r²SCAN+rVV10, optB88-vdW and RPBE. The precursor's carbon has no sink in the model's main runs, so any that stays shuts the face, and limits the growth by assumption. A lack of deposition by the precursor alone, or a window's upper end, is therefore no sign that it's stable. In the other limit, if its carbon can also become graphite with no barrier, which may be too easy, the precursor alone first goes on depositing at 475 °C in rev-vdW-DF2. Only bare C atoms and chains become graphite, so any other fragments can jam the face, and delay that by over 100 K."}, {"member": "Co(tmeda)Cl2", "note": "No temperature can be given in rev-vdW-DF2, r²SCAN+rVV10, optB88-vdW and RPBE. The precursor's carbon has no sink in the model's main runs, so any that stays shuts the face, and limits the growth by assumption. A lack of deposition by the precursor alone, or a window's upper end, is therefore no sign that it's stable. In the other limit, if its carbon can also become graphite with no barrier, which may be too easy, the precursor alone first goes on depositing at 500 °C in rev-vdW-DF2. Only bare C atoms and chains become graphite, so any other fragments can jam the face, and delay that by over 100 K."}, {"member": "Co2(CO)8", "note": "Perhaps lower in optB88-vdW and RPBE. Any metal from the precursor by itself grows at this compound face's rates, though it would soon cover the face, so such growth may be false. The precursor's carbon has no sink in the model's main runs, so any that stays shuts the face, and limits the growth by assumption. A lack of deposition by the precursor alone, or a window's upper end, is therefore no sign that it's stable. In the other limit, if its carbon can also become graphite with no barrier, which may be too easy, the precursor alone first goes on depositing at 75 °C in rev-vdW-DF2. Only bare C atoms and chains become graphite, so any other fragments can jam the face, and delay that by over 100 K.", "rev-vdW-DF2": 348.0, "r²SCAN+rVV10": 373.0, "optB88-vdW": 323.0, "RPBE": 323.0}, {"member": "CoCl2", "note": "None up to 923 K in r²SCAN+rVV10 and RPBE. For this halide the functionals may err downhill. rev-vdW-DF2's enthalpy of 1/2 [CoCl2]2(g) → Co(s) + Cl2(g) at 25 °C is 0.99 eV, 40% under ωB97M-V's 1.66 (which uses the metal's measured sublimation), and optB88-vdW's is near it. So their growth, above all by the precursor alone, may be false or begin too cold. Any metal from the precursor by itself grows at this compound face's rates, though it would soon cover the face, so such growth may be false. In rev-vdW-DF2 CoCl2's dose is over 10,000 times its vapour pressure at 50 to 225 °C, so it would probably just condense there. The model doesn't let it, so any growth there may be false.", "rev-vdW-DF2": 573.0, "optB88-vdW": 598.0}, {"member": "CoCp(CO)2", "note": "No temperature can be given in rev-vdW-DF2, r²SCAN+rVV10, optB88-vdW and RPBE. The precursor's carbon has no sink in the model's main runs, so any that stays shuts the face, and limits the growth by assumption. A lack of deposition by the precursor alone, or a window's upper end, is therefore no sign that it's stable. In the other limit, if its carbon can also become graphite with no barrier, which may be too easy, the precursor alone first goes on depositing at 350 °C in rev-vdW-DF2. Only bare C atoms and chains become graphite, so any other fragments can jam the face, and delay that by over 100 K."}, {"member": "CoCp2", "note": "No temperature can be given in rev-vdW-DF2, r²SCAN+rVV10, optB88-vdW and RPBE. The precursor's carbon has no sink in the model's main runs, so any that stays shuts the face, and limits the growth by assumption. A lack of deposition by the precursor alone, or a window's upper end, is therefore no sign that it's stable. In the other limit, if its carbon can also become graphite with no barrier, which may be too easy, the precursor alone first goes on depositing at 325 °C in rev-vdW-DF2. Only bare C atoms and chains become graphite, so any other fragments can jam the face, and delay that by over 100 K."}, {"member": "CoH(PF3)4", "note": "None up to 923 K in RPBE. Any metal from the precursor by itself grows at this compound face's rates, though it would soon cover the face, so such growth may be false. AlF leaves as fast as its vapour pressure in the model allows at 275 °C in rev-vdW-DF2. That rate is an upper bound, and the pressure can be several powers of ten off, so any etching, onset or end of growth there is unsure.", "rev-vdW-DF2": 773.0, "r²SCAN+rVV10": 898.0, "optB88-vdW": 723.0}], "agreement": {"margin": 25.0, "all methods but RPBE": {"on_each_member's_sign": {"agree": 4, "disagree": 0}, "on_each_pair's_order": {"agree": 6, "disagree": 0}}, "all methods": {"on_each_member's_sign": {"agree": 4, "disagree": 0}, "on_each_pair's_order": {"agree": 6, "disagree": 0}}, "optB88-vdW against rev-vdW-DF2": {"on_each_member's_sign": {"agree": 4, "disagree": 0}, "on_each_pair's_order": {"agree": 6, "disagree": 0}, "mean_difference": -18.8, "mean_absolute_difference_as_percent_of_the_mean_size": 5.9, "mean_absolute_difference_in_changes_between_members_as_percent_of_their_mean_size": 15.8}, "r²SCAN+rVV10 against rev-vdW-DF2": {"on_each_member's_sign": {"agree": 3, "disagree": 0}, "on_each_pair's_order": {"agree": 3, "disagree": 0}, "mean_difference": 75.0, "mean_absolute_difference_as_percent_of_the_mean_size": 14.6, "mean_absolute_difference_in_changes_between_members_as_percent_of_their_mean_size": 23.5}}}, {"quantity": "the lowest temperature at which one dose of the precursor by itself leaves a C atom a nm² in broken ligands, in K", "methods_and_checks": ["Our own mean-field simulations of thermal ALD on one face of the film, every 25 °C from 50 to 650 °C, with rate constants from plane-wave DFT: rev-vdW-DF2's structures and vibrations, and each functional's single points. Doses are 10 Pa of the precursor for 2 s and 100 Pa of each co-reactant for 10 s. optB88-vdW is close kin to rev-vdW-DF2, and RPBE has no dispersion, which can give a molecule a false barrier to landing. The model has only the film's own surface and buries free carbon only where a quantity says so, so it can miss the decomposition that ends a real window. It assumes that by-products never return, so that an uphill cycle can run, that a dose of Si or B limits itself, and that just one layer of a compound film can react in a cycle, and mixes freely. It also assumes that H and a co-reactant's own species don't crowd the precursor's, though in DFT's layers they do. Many windows rest on that, so a note gives rev-vdW-DF2's value with shared crowding where it differs. Each cycle has its own list of steps, whose choice can change a carbon-bearing precursor's growth hundreds of times, and decide whether there is any. A full layer can jam, since a step's products need their whole size in it, which can give a false lack of growth. Growth can be very sensitive to those sizes: making one residue 7% smaller cut one cycle's a hundredfold, and giving fragments that differ only in H their own sizes, in place of one, moved some onsets by over 200 K, in several functionals alike. Growth counts as the film's where it's near its composition, the precursor doesn't go on depositing with its residues, and no one foreign solid stays favoured, with over one atom a nm² of its foreign elements on the face, through all the doses (in unlimited growth, the precursor's) of the last cycle, or of most of the last ones where they swing. One usually is after some dose, so a real film may be impure. Growth doesn't count as self-limited where a longer dose of the precursor, or of a co-reactant with Al or Zn, was found to raise the deposit steeply, to several layers. All four functionals put every checked deposition from a halide, a carbonyl or RuO4 too far uphill, by about half of its enthalpy's mean size, so a lack of growth, or etching, may be false even where they agree. This model missed our pass mark against published processes (70% of each outcome right, and temperatures within 50 K, better than guessing their median and 75% in order). So did an earlier version, whose cases guided its changes. It ran at its own doses, on flat faces, and is fitted to no case, but wasn't built blind to any. Growth counted, self-limited or not, at any temperature that the paper tried, unless one foreign solid stayed favoured. The figures are rev-vdW-DF2's. Its new cases are too few for a pass. Of 6 processes that grew the metal, it grew it in 3, but all of those are just old cases with one more dose. In 6 that grew an oxide or a nitride, it grew no metal, but nothing else either. For 7 precursors, its temperatures of decomposition were a mean 219 K from the published ones (42% of the absolute temperature; +162 K with its sign), or 120 K (23%; +40 K) if their carbon can become graphite, against 85 K for guessing their median. Many of the published ones are only upper bounds, and one is disputed. On the old cases, which are no test of the changes, it grew the metal in 19 of the 24 that did (RPBE in 4, and rev-vdW-DF2 in 2 if every adsorbate crowds every other), and wrongly in 3 of the 11 that didn't. It was off by 78 K (16%; +58 K) in 18 lowest reported temperatures of growth, against 47 K for guessing, and by 267 K (50%; +255 K) in 8 of decomposition, or 126 K (24%; +37 K) with graphite, against 86 K. Temperatures outside 50 to 650 °C count as those ends, and without graphite 9 of the 15 precursors didn't decompose below 650 °C. Most of the processes that grew the metal burn the ligands of Ru, Rh or Ir, and none confirms the model's growth from a chloride, or of a silicide or an aluminide. The model also missed our pass mark on published processes for Co, Cu, Ni, Pt, W and four nitrides, with no silicide or aluminide among them. They were listed beforehand, but the model was then changed after runs on closely related cycles, and a few weren't calculated. In rev-vdW-DF2 it grew the metal in 13 of 15 that did (7 if every adsorbate crowds every other, and 4 in RPBE), though two of those were only a Cu precursor's own decomposition. The count stayed at 13 until more of nitrogen's steps were added, which made it 14, but that came after these results had been seen, so the gain is no test. It grew the metal in just 2 of 12 more that had been set aside as poorer tests. It grew a conducting nitride in 2 of 10 that did, and only from 450 °C. Of 28 that gave an oxide, another nitride or nothing, it wrongly grew the conductor in 11 (4 with that crowding), and nothing in 14. With O₂ or O₃ as the only co-reactant, all 12 processes of Co, Cu, Ni and W really gave oxides, but it gave the metal in 7. It was off by a mean 122 K (23% of the absolute temperature; +89 K with its sign) in 11 lowest reported temperatures of growth, most of all on the nitrides, against 79 K for guessing their median. In 11 temperatures of decomposition, many only bounds and none on Cu or Ni, it was off by 264 K (51%; +264 K), or 135 K (26%; +84 K) with graphite, against 66 K. Those figures count as 650 °C the 2 that didn't grow below that, and the 7 that didn't decompose (1 with graphite)."], "members": [{"member": "Co(CH2CHCH2)(CO)3", "note": "None up to 923 K in RPBE. Perhaps lower in rev-vdW-DF2, r²SCAN+rVV10 and optB88-vdW. Any metal from the precursor by itself grows at this compound face's rates, though it would soon cover the face, so such growth may be false. The precursor's carbon has no sink in the model's main runs, so any that stays shuts the face, and limits the growth by assumption. A lack of deposition by the precursor alone, or a window's upper end, is therefore no sign that it's stable. In the other limit, if its carbon can also become graphite with no barrier, which may be too easy, the precursor alone first goes on depositing at 150 °C in rev-vdW-DF2. Only bare C atoms and chains become graphite, so any other fragments can jam the face, and delay that by over 100 K.", "rev-vdW-DF2": 323.0, "r²SCAN+rVV10": 323.0, "optB88-vdW": 323.0}, {"member": "Co(CO)3(NO)", "note": "None up to 923 K in rev-vdW-DF2, r²SCAN+rVV10, optB88-vdW and RPBE. Any metal from the precursor by itself grows at this compound face's rates, though it would soon cover the face, so such growth may be false. The precursor's carbon has no sink in the model's main runs, so any that stays shuts the face, and limits the growth by assumption. A lack of deposition by the precursor alone, or a window's upper end, is therefore no sign that it's stable. In the other limit, if its carbon can also become graphite with no barrier, which may be too easy, the precursor alone still stops up to 650 °C in rev-vdW-DF2. Other residues, or fragments that don't reach bare C, can still shut the face, so that is no sign of stability either. Near or below the simulated amounts of N*, DFT's layers rebuild the face or react, so their saturation is unsure, and a real face may go on reacting."}, {"member": "Co(EtCp)2", "note": "None up to 923 K in RPBE. Perhaps lower in rev-vdW-DF2, r²SCAN+rVV10 and optB88-vdW. The precursor's carbon has no sink in the model's main runs, so any that stays shuts the face, and limits the growth by assumption. A lack of deposition by the precursor alone, or a window's upper end, is therefore no sign that it's stable. In the other limit, if its carbon can also become graphite with no barrier, which may be too easy, the precursor alone first goes on depositing at 550 °C in rev-vdW-DF2. Only bare C atoms and chains become graphite, so any other fragments can jam the face, and delay that by over 100 K.", "rev-vdW-DF2": 323.0, "r²SCAN+rVV10": 323.0, "optB88-vdW": 323.0}, {"member": "Co(Me-amd)2", "note": "Perhaps lower in rev-vdW-DF2, r²SCAN+rVV10, optB88-vdW and RPBE. The precursor's carbon has no sink in the model's main runs, so any that stays shuts the face, and limits the growth by assumption. A lack of deposition by the precursor alone, or a window's upper end, is therefore no sign that it's stable. In the other limit, if its carbon can also become graphite with no barrier, which may be too easy, the precursor alone first goes on depositing at 150 °C in rev-vdW-DF2. Only bare C atoms and chains become graphite, so any other fragments can jam the face, and delay that by over 100 K. Each functional takes free Co(Me-amd)2 at its own lowest spin, with 1 unpaired electron in rev-vdW-DF2, but 3 in r²SCAN+rVV10. On the face they all began from rev-vdW-DF2's spin, so one that favours another may bind it too weakly, by up to several tenths of an eV.", "rev-vdW-DF2": 323.0, "r²SCAN+rVV10": 323.0, "optB88-vdW": 323.0, "RPBE": 323.0}, {"member": "Co(acac)2", "note": "None up to 923 K in RPBE. Perhaps lower in rev-vdW-DF2, r²SCAN+rVV10 and optB88-vdW. The precursor's carbon has no sink in the model's main runs, so any that stays shuts the face, and limits the growth by assumption. A lack of deposition by the precursor alone, or a window's upper end, is therefore no sign that it's stable. In the other limit, if its carbon can also become graphite with no barrier, which may be too easy, the precursor alone first goes on depositing at 600 °C in rev-vdW-DF2. Only bare C atoms and chains become graphite, so any other fragments can jam the face, and delay that by over 100 K. Each functional takes free Co(acac)2 at its own lowest spin, with 1 unpaired electron in rev-vdW-DF2, but 3 in r²SCAN+rVV10. On the face they all began from rev-vdW-DF2's spin, so one that favours another may bind it too weakly, by up to several tenths of an eV.", "rev-vdW-DF2": 323.0, "r²SCAN+rVV10": 323.0, "optB88-vdW": 323.0}, {"member": "Co(acac)3", "note": "None up to 923 K in RPBE. Perhaps lower in rev-vdW-DF2, r²SCAN+rVV10 and optB88-vdW. The precursor's carbon has no sink in the model's main runs, so any that stays shuts the face, and limits the growth by assumption. A lack of deposition by the precursor alone, or a window's upper end, is therefore no sign that it's stable. In the other limit, if its carbon can also become graphite with no barrier, which may be too easy, the precursor alone first goes on depositing at 550 °C in rev-vdW-DF2. Only bare C atoms and chains become graphite, so any other fragments can jam the face, and delay that by over 100 K.", "rev-vdW-DF2": 323.0, "r²SCAN+rVV10": 323.0, "optB88-vdW": 323.0}, {"member": "Co(iPr-amd)2", "note": "None up to 923 K in RPBE. Perhaps lower in rev-vdW-DF2, r²SCAN+rVV10 and optB88-vdW. As the precursor lands, a ligand already lets go of much of its hold on the metal, so its binding includes that, and its first barriers aren't those of the whole molecule. Whether a search finds such a form is partly chance, and can make similar precursors' binding differ by over 2 eV. The precursor's carbon has no sink in the model's main runs, so any that stays shuts the face, and limits the growth by assumption. A lack of deposition by the precursor alone, or a window's upper end, is therefore no sign that it's stable. In the other limit, if its carbon can also become graphite with no barrier, which may be too easy, the precursor alone first goes on depositing at 475 °C in rev-vdW-DF2. Only bare C atoms and chains become graphite, so any other fragments can jam the face, and delay that by over 100 K. Each functional takes free Co(iPr-amd)2 at its own lowest spin, with 1 unpaired electron in rev-vdW-DF2, but 3 in r²SCAN+rVV10 and 3 in RPBE. On the face they all began from rev-vdW-DF2's spin, so one that favours another may bind it too weakly, by up to several tenths of an eV.", "rev-vdW-DF2": 323.0, "r²SCAN+rVV10": 323.0, "optB88-vdW": 323.0}, {"member": "Co(iPr-dad)2", "note": "None up to 923 K in RPBE. Perhaps lower in rev-vdW-DF2, r²SCAN+rVV10 and optB88-vdW. The precursor's carbon has no sink in the model's main runs, so any that stays shuts the face, and limits the growth by assumption. A lack of deposition by the precursor alone, or a window's upper end, is therefore no sign that it's stable. In the other limit, if its carbon can also become graphite with no barrier, which may be too easy, the precursor alone first goes on depositing at 475 °C in rev-vdW-DF2. Only bare C atoms and chains become graphite, so any other fragments can jam the face, and delay that by over 100 K.", "rev-vdW-DF2": 323.0, "r²SCAN+rVV10": 323.0, "optB88-vdW": 323.0}, {"member": "Co(tmeda)Cl2", "note": "None up to 923 K in RPBE. Perhaps lower in rev-vdW-DF2, r²SCAN+rVV10 and optB88-vdW. The precursor's carbon has no sink in the model's main runs, so any that stays shuts the face, and limits the growth by assumption. A lack of deposition by the precursor alone, or a window's upper end, is therefore no sign that it's stable. In the other limit, if its carbon can also become graphite with no barrier, which may be too easy, the precursor alone first goes on depositing at 500 °C in rev-vdW-DF2. Only bare C atoms and chains become graphite, so any other fragments can jam the face, and delay that by over 100 K.", "rev-vdW-DF2": 323.0, "r²SCAN+rVV10": 323.0, "optB88-vdW": 323.0}, {"member": "Co2(CO)8", "note": "None up to 923 K in RPBE. Any metal from the precursor by itself grows at this compound face's rates, though it would soon cover the face, so such growth may be false. The precursor's carbon has no sink in the model's main runs, so any that stays shuts the face, and limits the growth by assumption. A lack of deposition by the precursor alone, or a window's upper end, is therefore no sign that it's stable. In the other limit, if its carbon can also become graphite with no barrier, which may be too easy, the precursor alone first goes on depositing at 75 °C in rev-vdW-DF2. Only bare C atoms and chains become graphite, so any other fragments can jam the face, and delay that by over 100 K.", "rev-vdW-DF2": 848.0, "r²SCAN+rVV10": 898.0, "optB88-vdW": 823.0}, {"member": "CoCp(CO)2", "note": "Perhaps lower in rev-vdW-DF2, r²SCAN+rVV10 and optB88-vdW. The precursor's carbon has no sink in the model's main runs, so any that stays shuts the face, and limits the growth by assumption. A lack of deposition by the precursor alone, or a window's upper end, is therefore no sign that it's stable. In the other limit, if its carbon can also become graphite with no barrier, which may be too easy, the precursor alone first goes on depositing at 350 °C in rev-vdW-DF2. Only bare C atoms and chains become graphite, so any other fragments can jam the face, and delay that by over 100 K.", "rev-vdW-DF2": 323.0, "r²SCAN+rVV10": 323.0, "optB88-vdW": 323.0, "RPBE": 448.0}, {"member": "CoCp2", "note": "None up to 923 K in RPBE. Perhaps lower in rev-vdW-DF2, r²SCAN+rVV10 and optB88-vdW. The precursor's carbon has no sink in the model's main runs, so any that stays shuts the face, and limits the growth by assumption. A lack of deposition by the precursor alone, or a window's upper end, is therefore no sign that it's stable. In the other limit, if its carbon can also become graphite with no barrier, which may be too easy, the precursor alone first goes on depositing at 325 °C in rev-vdW-DF2. Only bare C atoms and chains become graphite, so any other fragments can jam the face, and delay that by over 100 K.", "rev-vdW-DF2": 323.0, "r²SCAN+rVV10": 323.0, "optB88-vdW": 323.0}], "agreement": {"margin": 25.0, "all methods but RPBE": {"on_each_member's_sign": {"agree": 11, "disagree": 0}, "on_each_pair's_order": {"agree": 10, "disagree": 0, "too_close_to_tell": 45}}, "all methods": {"on_each_member's_sign": {"agree": 11, "disagree": 0}, "on_each_pair's_order": {"agree": 10, "disagree": 0, "too_close_to_tell": 45}}, "r²SCAN+rVV10 against rev-vdW-DF2": {"on_each_member's_sign": {"agree": 11, "disagree": 0}, "on_each_pair's_order": {"agree": 10, "disagree": 0, "too_close_to_tell": 45}, "mean_difference": 4.55, "mean_absolute_difference_as_percent_of_the_mean_size": 1.2, "mean_absolute_difference_in_changes_between_members_as_percent_of_their_mean_size": 9.5}, "optB88-vdW against rev-vdW-DF2": {"on_each_member's_sign": {"agree": 11, "disagree": 0}, "on_each_pair's_order": {"agree": 10, "disagree": 0, "too_close_to_tell": 45}, "mean_difference": -2.27, "mean_absolute_difference_as_percent_of_the_mean_size": 0.6, "mean_absolute_difference_in_changes_between_members_as_percent_of_their_mean_size": 4.8}, "RPBE against rev-vdW-DF2": {"on_each_member's_sign": {"agree": 2, "disagree": 0}, "on_each_pair's_order": {"agree": 0, "disagree": 0, "too_close_to_tell": 1}, "mean_difference": 62.5, "mean_absolute_difference_as_percent_of_the_mean_size": 19.3, "mean_absolute_difference_in_changes_between_members_as_percent_of_their_mean_size": null}}}, {"quantity": "the lowest temperature at which the precursor by itself goes on depositing if its carbon can also become graphite with no barrier, in K", "methods_and_checks": ["Our own mean-field simulations of thermal ALD on one face of the film, every 25 °C from 50 to 650 °C, with rate constants from plane-wave DFT: rev-vdW-DF2's structures and vibrations, and each functional's single points. Doses are 10 Pa of the precursor for 2 s and 100 Pa of each co-reactant for 10 s. optB88-vdW is close kin to rev-vdW-DF2, and RPBE has no dispersion, which can give a molecule a false barrier to landing. The model has only the film's own surface and buries free carbon only where a quantity says so, so it can miss the decomposition that ends a real window. It assumes that by-products never return, so that an uphill cycle can run, that a dose of Si or B limits itself, and that just one layer of a compound film can react in a cycle, and mixes freely. It also assumes that H and a co-reactant's own species don't crowd the precursor's, though in DFT's layers they do. Many windows rest on that, so a note gives rev-vdW-DF2's value with shared crowding where it differs. Each cycle has its own list of steps, whose choice can change a carbon-bearing precursor's growth hundreds of times, and decide whether there is any. A full layer can jam, since a step's products need their whole size in it, which can give a false lack of growth. Growth can be very sensitive to those sizes: making one residue 7% smaller cut one cycle's a hundredfold, and giving fragments that differ only in H their own sizes, in place of one, moved some onsets by over 200 K, in several functionals alike. Growth counts as the film's where it's near its composition, the precursor doesn't go on depositing with its residues, and no one foreign solid stays favoured, with over one atom a nm² of its foreign elements on the face, through all the doses (in unlimited growth, the precursor's) of the last cycle, or of most of the last ones where they swing. One usually is after some dose, so a real film may be impure. Growth doesn't count as self-limited where a longer dose of the precursor, or of a co-reactant with Al or Zn, was found to raise the deposit steeply, to several layers. All four functionals put every checked deposition from a halide, a carbonyl or RuO4 too far uphill, by about half of its enthalpy's mean size, so a lack of growth, or etching, may be false even where they agree. This model missed our pass mark against published processes (70% of each outcome right, and temperatures within 50 K, better than guessing their median and 75% in order). So did an earlier version, whose cases guided its changes. It ran at its own doses, on flat faces, and is fitted to no case, but wasn't built blind to any. Growth counted, self-limited or not, at any temperature that the paper tried, unless one foreign solid stayed favoured. The figures are rev-vdW-DF2's. Its new cases are too few for a pass. Of 6 processes that grew the metal, it grew it in 3, but all of those are just old cases with one more dose. In 6 that grew an oxide or a nitride, it grew no metal, but nothing else either. For 7 precursors, its temperatures of decomposition were a mean 219 K from the published ones (42% of the absolute temperature; +162 K with its sign), or 120 K (23%; +40 K) if their carbon can become graphite, against 85 K for guessing their median. Many of the published ones are only upper bounds, and one is disputed. On the old cases, which are no test of the changes, it grew the metal in 19 of the 24 that did (RPBE in 4, and rev-vdW-DF2 in 2 if every adsorbate crowds every other), and wrongly in 3 of the 11 that didn't. It was off by 78 K (16%; +58 K) in 18 lowest reported temperatures of growth, against 47 K for guessing, and by 267 K (50%; +255 K) in 8 of decomposition, or 126 K (24%; +37 K) with graphite, against 86 K. Temperatures outside 50 to 650 °C count as those ends, and without graphite 9 of the 15 precursors didn't decompose below 650 °C. Most of the processes that grew the metal burn the ligands of Ru, Rh or Ir, and none confirms the model's growth from a chloride, or of a silicide or an aluminide. The model also missed our pass mark on published processes for Co, Cu, Ni, Pt, W and four nitrides, with no silicide or aluminide among them. They were listed beforehand, but the model was then changed after runs on closely related cycles, and a few weren't calculated. In rev-vdW-DF2 it grew the metal in 13 of 15 that did (7 if every adsorbate crowds every other, and 4 in RPBE), though two of those were only a Cu precursor's own decomposition. The count stayed at 13 until more of nitrogen's steps were added, which made it 14, but that came after these results had been seen, so the gain is no test. It grew the metal in just 2 of 12 more that had been set aside as poorer tests. It grew a conducting nitride in 2 of 10 that did, and only from 450 °C. Of 28 that gave an oxide, another nitride or nothing, it wrongly grew the conductor in 11 (4 with that crowding), and nothing in 14. With O₂ or O₃ as the only co-reactant, all 12 processes of Co, Cu, Ni and W really gave oxides, but it gave the metal in 7. It was off by a mean 122 K (23% of the absolute temperature; +89 K with its sign) in 11 lowest reported temperatures of growth, most of all on the nitrides, against 79 K for guessing their median. In 11 temperatures of decomposition, many only bounds and none on Cu or Ni, it was off by 264 K (51%; +264 K), or 135 K (26%; +84 K) with graphite, against 66 K. Those figures count as 650 °C the 2 that didn't grow below that, and the 7 that didn't decompose (1 with graphite)."], "members": [{"member": "Co(CH2CHCH2)(CO)3", "note": "No temperature can be given in RPBE. With shared crowding, 448 K. Any metal from the precursor by itself grows at this compound face's rates, though it would soon cover the face, so such growth may be false. The precursor's carbon has no sink in the model's main runs, so any that stays shuts the face, and limits the growth by assumption. A lack of deposition by the precursor alone, or a window's upper end, is therefore no sign that it's stable. In the other limit, if its carbon can also become graphite with no barrier, which may be too easy, the precursor alone first goes on depositing at 150 °C in rev-vdW-DF2. Only bare C atoms and chains become graphite, so any other fragments can jam the face, and delay that by over 100 K.", "rev-vdW-DF2": 423.0, "r²SCAN+rVV10": 473.0, "optB88-vdW": 398.0}, {"member": "Co(CO)3(NO)", "note": "No temperature can be given in rev-vdW-DF2, r²SCAN+rVV10 and optB88-vdW. Any metal from the precursor by itself grows at this compound face's rates, though it would soon cover the face, so such growth may be false. The precursor's carbon has no sink in the model's main runs, so any that stays shuts the face, and limits the growth by assumption. A lack of deposition by the precursor alone, or a window's upper end, is therefore no sign that it's stable. In the other limit, if its carbon can also become graphite with no barrier, which may be too easy, the precursor alone still stops up to 650 °C in rev-vdW-DF2. Other residues, or fragments that don't reach bare C, can still shut the face, so that is no sign of stability either. Near or below the simulated amounts of N*, DFT's layers rebuild the face or react, so their saturation is unsure, and a real face may go on reacting.", "RPBE": 848.0}, {"member": "Co(EtCp)2", "note": "No temperature can be given in RPBE. The precursor's carbon has no sink in the model's main runs, so any that stays shuts the face, and limits the growth by assumption. A lack of deposition by the precursor alone, or a window's upper end, is therefore no sign that it's stable. In the other limit, if its carbon can also become graphite with no barrier, which may be too easy, the precursor alone first goes on depositing at 550 °C in rev-vdW-DF2. Only bare C atoms and chains become graphite, so any other fragments can jam the face, and delay that by over 100 K.", "rev-vdW-DF2": 823.0, "r²SCAN+rVV10": 823.0, "optB88-vdW": 798.0}, {"member": "Co(Me-amd)2", "note": "No temperature can be given in RPBE. With shared crowding, 473 K. The precursor's carbon has no sink in the model's main runs, so any that stays shuts the face, and limits the growth by assumption. A lack of deposition by the precursor alone, or a window's upper end, is therefore no sign that it's stable. In the other limit, if its carbon can also become graphite with no barrier, which may be too easy, the precursor alone first goes on depositing at 150 °C in rev-vdW-DF2. Only bare C atoms and chains become graphite, so any other fragments can jam the face, and delay that by over 100 K. Each functional takes free Co(Me-amd)2 at its own lowest spin, with 1 unpaired electron in rev-vdW-DF2, but 3 in r²SCAN+rVV10. On the face they all began from rev-vdW-DF2's spin, so one that favours another may bind it too weakly, by up to several tenths of an eV.", "rev-vdW-DF2": 423.0, "r²SCAN+rVV10": 498.0, "optB88-vdW": 423.0}, {"member": "Co(acac)2", "note": "No temperature can be given in r²SCAN+rVV10 and RPBE. The precursor's carbon has no sink in the model's main runs, so any that stays shuts the face, and limits the growth by assumption. A lack of deposition by the precursor alone, or a window's upper end, is therefore no sign that it's stable. In the other limit, if its carbon can also become graphite with no barrier, which may be too easy, the precursor alone first goes on depositing at 600 °C in rev-vdW-DF2. Only bare C atoms and chains become graphite, so any other fragments can jam the face, and delay that by over 100 K. Each functional takes free Co(acac)2 at its own lowest spin, with 1 unpaired electron in rev-vdW-DF2, but 3 in r²SCAN+rVV10. On the face they all began from rev-vdW-DF2's spin, so one that favours another may bind it too weakly, by up to several tenths of an eV.", "rev-vdW-DF2": 873.0, "optB88-vdW": 923.0}, {"member": "Co(acac)3", "note": "No temperature can be given in RPBE. With shared crowding, 848 K. The precursor's carbon has no sink in the model's main runs, so any that stays shuts the face, and limits the growth by assumption. A lack of deposition by the precursor alone, or a window's upper end, is therefore no sign that it's stable. In the other limit, if its carbon can also become graphite with no barrier, which may be too easy, the precursor alone first goes on depositing at 550 °C in rev-vdW-DF2. Only bare C atoms and chains become graphite, so any other fragments can jam the face, and delay that by over 100 K.", "rev-vdW-DF2": 823.0, "r²SCAN+rVV10": 898.0, "optB88-vdW": 873.0}, {"member": "Co(iPr-amd)2", "note": "No temperature can be given in r²SCAN+rVV10 and RPBE. As the precursor lands, a ligand already lets go of much of its hold on the metal, so its binding includes that, and its first barriers aren't those of the whole molecule. Whether a search finds such a form is partly chance, and can make similar precursors' binding differ by over 2 eV. The precursor's carbon has no sink in the model's main runs, so any that stays shuts the face, and limits the growth by assumption. A lack of deposition by the precursor alone, or a window's upper end, is therefore no sign that it's stable. In the other limit, if its carbon can also become graphite with no barrier, which may be too easy, the precursor alone first goes on depositing at 475 °C in rev-vdW-DF2. Only bare C atoms and chains become graphite, so any other fragments can jam the face, and delay that by over 100 K. Each functional takes free Co(iPr-amd)2 at its own lowest spin, with 1 unpaired electron in rev-vdW-DF2, but 3 in r²SCAN+rVV10 and 3 in RPBE. On the face they all began from rev-vdW-DF2's spin, so one that favours another may bind it too weakly, by up to several tenths of an eV.", "rev-vdW-DF2": 748.0, "optB88-vdW": 723.0}, {"member": "Co(iPr-dad)2", "note": "No temperature can be given in RPBE. The precursor's carbon has no sink in the model's main runs, so any that stays shuts the face, and limits the growth by assumption. A lack of deposition by the precursor alone, or a window's upper end, is therefore no sign that it's stable. In the other limit, if its carbon can also become graphite with no barrier, which may be too easy, the precursor alone first goes on depositing at 475 °C in rev-vdW-DF2. Only bare C atoms and chains become graphite, so any other fragments can jam the face, and delay that by over 100 K.", "rev-vdW-DF2": 748.0, "r²SCAN+rVV10": 923.0, "optB88-vdW": 698.0}, {"member": "Co(tmeda)Cl2", "note": "No temperature can be given in RPBE. With shared crowding, 873 K. The precursor's carbon has no sink in the model's main runs, so any that stays shuts the face, and limits the growth by assumption. A lack of deposition by the precursor alone, or a window's upper end, is therefore no sign that it's stable. In the other limit, if its carbon can also become graphite with no barrier, which may be too easy, the precursor alone first goes on depositing at 500 °C in rev-vdW-DF2. Only bare C atoms and chains become graphite, so any other fragments can jam the face, and delay that by over 100 K.", "rev-vdW-DF2": 773.0, "r²SCAN+rVV10": 898.0, "optB88-vdW": 798.0}, {"member": "Co2(CO)8", "note": "Perhaps lower in optB88-vdW and RPBE. Any metal from the precursor by itself grows at this compound face's rates, though it would soon cover the face, so such growth may be false. The precursor's carbon has no sink in the model's main runs, so any that stays shuts the face, and limits the growth by assumption. A lack of deposition by the precursor alone, or a window's upper end, is therefore no sign that it's stable. In the other limit, if its carbon can also become graphite with no barrier, which may be too easy, the precursor alone first goes on depositing at 75 °C in rev-vdW-DF2. Only bare C atoms and chains become graphite, so any other fragments can jam the face, and delay that by over 100 K.", "rev-vdW-DF2": 348.0, "r²SCAN+rVV10": 373.0, "optB88-vdW": 323.0, "RPBE": 323.0}, {"member": "CoCp(CO)2", "note": "With shared crowding, 673 K. The precursor's carbon has no sink in the model's main runs, so any that stays shuts the face, and limits the growth by assumption. A lack of deposition by the precursor alone, or a window's upper end, is therefore no sign that it's stable. In the other limit, if its carbon can also become graphite with no barrier, which may be too easy, the precursor alone first goes on depositing at 350 °C in rev-vdW-DF2. Only bare C atoms and chains become graphite, so any other fragments can jam the face, and delay that by over 100 K.", "rev-vdW-DF2": 623.0, "r²SCAN+rVV10": 598.0, "optB88-vdW": 673.0, "RPBE": 648.0}, {"member": "CoCp2", "note": "No temperature can be given in RPBE. With shared crowding, 648 K. The precursor's carbon has no sink in the model's main runs, so any that stays shuts the face, and limits the growth by assumption. A lack of deposition by the precursor alone, or a window's upper end, is therefore no sign that it's stable. In the other limit, if its carbon can also become graphite with no barrier, which may be too easy, the precursor alone first goes on depositing at 325 °C in rev-vdW-DF2. Only bare C atoms and chains become graphite, so any other fragments can jam the face, and delay that by over 100 K.", "rev-vdW-DF2": 598.0, "r²SCAN+rVV10": 573.0, "optB88-vdW": 623.0}], "agreement": {"margin": 25.0, "all methods but RPBE": {"on_each_member's_sign": {"agree": 11, "disagree": 0}, "on_each_pair's_order": {"agree": 44, "disagree": 2, "too_close_to_tell": 9}}, "all methods": {"on_each_member's_sign": {"agree": 11, "disagree": 0}, "on_each_pair's_order": {"agree": 44, "disagree": 2, "too_close_to_tell": 9}}, "optB88-vdW against rev-vdW-DF2": {"on_each_member's_sign": {"agree": 11, "disagree": 0}, "on_each_pair's_order": {"agree": 47, "disagree": 0, "too_close_to_tell": 8}, "mean_difference": 4.55, "mean_absolute_difference_as_percent_of_the_mean_size": 4.9, "mean_absolute_difference_in_changes_between_members_as_percent_of_their_mean_size": 19.9}, "r²SCAN+rVV10 against rev-vdW-DF2": {"on_each_member's_sign": {"agree": 9, "disagree": 0}, "on_each_pair's_order": {"agree": 28, "disagree": 2, "too_close_to_tell": 6}, "mean_difference": 52.8, "mean_absolute_difference_as_percent_of_the_mean_size": 10.3, "mean_absolute_difference_in_changes_between_members_as_percent_of_their_mean_size": 36.7}, "RPBE against rev-vdW-DF2": {"on_each_member's_sign": {"agree": 2, "disagree": 0}, "on_each_pair's_order": {"agree": 1, "disagree": 0}, "mean_difference": 0.0, "mean_absolute_difference_as_percent_of_the_mean_size": 5.1, "mean_absolute_difference_in_changes_between_members_as_percent_of_their_mean_size": 18.2}}}, {"quantity": "the width of the film's window of self-limited growth up to 400 °C, in K (25 for each temperature in it)", "methods_and_checks": ["Our own mean-field simulations of thermal ALD on one face of the film, every 25 °C from 50 to 650 °C, with rate constants from plane-wave DFT: rev-vdW-DF2's structures and vibrations, and each functional's single points. Doses are 10 Pa of the precursor for 2 s and 100 Pa of each co-reactant for 10 s. optB88-vdW is close kin to rev-vdW-DF2, and RPBE has no dispersion, which can give a molecule a false barrier to landing. The model has only the film's own surface and buries free carbon only where a quantity says so, so it can miss the decomposition that ends a real window. It assumes that by-products never return, so that an uphill cycle can run, that a dose of Si or B limits itself, and that just one layer of a compound film can react in a cycle, and mixes freely. It also assumes that H and a co-reactant's own species don't crowd the precursor's, though in DFT's layers they do. Many windows rest on that, so a note gives rev-vdW-DF2's value with shared crowding where it differs. Each cycle has its own list of steps, whose choice can change a carbon-bearing precursor's growth hundreds of times, and decide whether there is any. A full layer can jam, since a step's products need their whole size in it, which can give a false lack of growth. Growth can be very sensitive to those sizes: making one residue 7% smaller cut one cycle's a hundredfold, and giving fragments that differ only in H their own sizes, in place of one, moved some onsets by over 200 K, in several functionals alike. Growth counts as the film's where it's near its composition, the precursor doesn't go on depositing with its residues, and no one foreign solid stays favoured, with over one atom a nm² of its foreign elements on the face, through all the doses (in unlimited growth, the precursor's) of the last cycle, or of most of the last ones where they swing. One usually is after some dose, so a real film may be impure. Growth doesn't count as self-limited where a longer dose of the precursor, or of a co-reactant with Al or Zn, was found to raise the deposit steeply, to several layers. All four functionals put every checked deposition from a halide, a carbonyl or RuO4 too far uphill, by about half of its enthalpy's mean size, so a lack of growth, or etching, may be false even where they agree. This model missed our pass mark against published processes (70% of each outcome right, and temperatures within 50 K, better than guessing their median and 75% in order). So did an earlier version, whose cases guided its changes. It ran at its own doses, on flat faces, and is fitted to no case, but wasn't built blind to any. Growth counted, self-limited or not, at any temperature that the paper tried, unless one foreign solid stayed favoured. The figures are rev-vdW-DF2's. Its new cases are too few for a pass. Of 6 processes that grew the metal, it grew it in 3, but all of those are just old cases with one more dose. In 6 that grew an oxide or a nitride, it grew no metal, but nothing else either. For 7 precursors, its temperatures of decomposition were a mean 219 K from the published ones (42% of the absolute temperature; +162 K with its sign), or 120 K (23%; +40 K) if their carbon can become graphite, against 85 K for guessing their median. Many of the published ones are only upper bounds, and one is disputed. On the old cases, which are no test of the changes, it grew the metal in 19 of the 24 that did (RPBE in 4, and rev-vdW-DF2 in 2 if every adsorbate crowds every other), and wrongly in 3 of the 11 that didn't. It was off by 78 K (16%; +58 K) in 18 lowest reported temperatures of growth, against 47 K for guessing, and by 267 K (50%; +255 K) in 8 of decomposition, or 126 K (24%; +37 K) with graphite, against 86 K. Temperatures outside 50 to 650 °C count as those ends, and without graphite 9 of the 15 precursors didn't decompose below 650 °C. Most of the processes that grew the metal burn the ligands of Ru, Rh or Ir, and none confirms the model's growth from a chloride, or of a silicide or an aluminide. The model also missed our pass mark on published processes for Co, Cu, Ni, Pt, W and four nitrides, with no silicide or aluminide among them. They were listed beforehand, but the model was then changed after runs on closely related cycles, and a few weren't calculated. In rev-vdW-DF2 it grew the metal in 13 of 15 that did (7 if every adsorbate crowds every other, and 4 in RPBE), though two of those were only a Cu precursor's own decomposition. The count stayed at 13 until more of nitrogen's steps were added, which made it 14, but that came after these results had been seen, so the gain is no test. It grew the metal in just 2 of 12 more that had been set aside as poorer tests. It grew a conducting nitride in 2 of 10 that did, and only from 450 °C. Of 28 that gave an oxide, another nitride or nothing, it wrongly grew the conductor in 11 (4 with that crowding), and nothing in 14. With O₂ or O₃ as the only co-reactant, all 12 processes of Co, Cu, Ni and W really gave oxides, but it gave the metal in 7. It was off by a mean 122 K (23% of the absolute temperature; +89 K with its sign) in 11 lowest reported temperatures of growth, most of all on the nitrides, against 79 K for guessing their median. In 11 temperatures of decomposition, many only bounds and none on Cu or Ni, it was off by 264 K (51%; +264 K), or 135 K (26%; +84 K) with graphite, against 66 K. Those figures count as 650 °C the 2 that didn't grow below that, and the 7 that didn't decompose (1 with graphite)."], "members": [{"member": "Co(CH2CHCH2)(CO)3", "note": "Any metal from the precursor by itself grows at this compound face's rates, though it would soon cover the face, so such growth may be false. The precursor's carbon has no sink in the model's main runs, so any that stays shuts the face, and limits the growth by assumption. A lack of deposition by the precursor alone, or a window's upper end, is therefore no sign that it's stable. In the other limit, if its carbon can also become graphite with no barrier, which may be too easy, the precursor alone first goes on depositing at 150 °C in rev-vdW-DF2. Only bare C atoms and chains become graphite, so any other fragments can jam the face, and delay that by over 100 K.", "rev-vdW-DF2": 0.0, "r²SCAN+rVV10": 0.0, "optB88-vdW": 0.0, "RPBE": 0.0}, {"member": "Co(CO)3(NO)", "note": "Any metal from the precursor by itself grows at this compound face's rates, though it would soon cover the face, so such growth may be false. The precursor's carbon has no sink in the model's main runs, so any that stays shuts the face, and limits the growth by assumption. A lack of deposition by the precursor alone, or a window's upper end, is therefore no sign that it's stable. In the other limit, if its carbon can also become graphite with no barrier, which may be too easy, the precursor alone still stops up to 650 °C in rev-vdW-DF2. Other residues, or fragments that don't reach bare C, can still shut the face, so that is no sign of stability either. Growth counts as self-limited at 275 °C in RPBE, though it's unlimited at a lower temperature. Only thresholds tell the two apart, so it may still rise in step with the dose. Near or below the simulated amounts of N*, DFT's layers rebuild the face or react, so their saturation is unsure, and a real face may go on reacting.", "rev-vdW-DF2": 0.0, "r²SCAN+rVV10": 0.0, "optB88-vdW": 0.0, "RPBE": 0.0}, {"member": "Co(EtCp)2", "note": "The precursor's carbon has no sink in the model's main runs, so any that stays shuts the face, and limits the growth by assumption. A lack of deposition by the precursor alone, or a window's upper end, is therefore no sign that it's stable. In the other limit, if its carbon can also become graphite with no barrier, which may be too easy, the precursor alone first goes on depositing at 550 °C in rev-vdW-DF2. Only bare C atoms and chains become graphite, so any other fragments can jam the face, and delay that by over 100 K.", "rev-vdW-DF2": 0.0, "r²SCAN+rVV10": 0.0, "optB88-vdW": 0.0, "RPBE": 0.0}, {"member": "Co(Me-amd)2", "note": "The precursor's carbon has no sink in the model's main runs, so any that stays shuts the face, and limits the growth by assumption. A lack of deposition by the precursor alone, or a window's upper end, is therefore no sign that it's stable. In the other limit, if its carbon can also become graphite with no barrier, which may be too easy, the precursor alone first goes on depositing at 150 °C in rev-vdW-DF2. Only bare C atoms and chains become graphite, so any other fragments can jam the face, and delay that by over 100 K. Each functional takes free Co(Me-amd)2 at its own lowest spin, with 1 unpaired electron in rev-vdW-DF2, but 3 in r²SCAN+rVV10. On the face they all began from rev-vdW-DF2's spin, so one that favours another may bind it too weakly, by up to several tenths of an eV.", "rev-vdW-DF2": 0.0, "r²SCAN+rVV10": 0.0, "optB88-vdW": 0.0, "RPBE": 0.0}, {"member": "Co(acac)2", "note": "The precursor's carbon has no sink in the model's main runs, so any that stays shuts the face, and limits the growth by assumption. A lack of deposition by the precursor alone, or a window's upper end, is therefore no sign that it's stable. In the other limit, if its carbon can also become graphite with no barrier, which may be too easy, the precursor alone first goes on depositing at 600 °C in rev-vdW-DF2. Only bare C atoms and chains become graphite, so any other fragments can jam the face, and delay that by over 100 K. Each functional takes free Co(acac)2 at its own lowest spin, with 1 unpaired electron in rev-vdW-DF2, but 3 in r²SCAN+rVV10. On the face they all began from rev-vdW-DF2's spin, so one that favours another may bind it too weakly, by up to several tenths of an eV.", "rev-vdW-DF2": 0.0, "r²SCAN+rVV10": 0.0, "optB88-vdW": 0.0, "RPBE": 0.0}, {"member": "Co(acac)3", "note": "The precursor's carbon has no sink in the model's main runs, so any that stays shuts the face, and limits the growth by assumption. A lack of deposition by the precursor alone, or a window's upper end, is therefore no sign that it's stable. In the other limit, if its carbon can also become graphite with no barrier, which may be too easy, the precursor alone first goes on depositing at 550 °C in rev-vdW-DF2. Only bare C atoms and chains become graphite, so any other fragments can jam the face, and delay that by over 100 K.", "rev-vdW-DF2": 0.0, "r²SCAN+rVV10": 0.0, "optB88-vdW": 0.0, "RPBE": 0.0}, {"member": "Co(iPr-amd)2", "note": "As the precursor lands, a ligand already lets go of much of its hold on the metal, so its binding includes that, and its first barriers aren't those of the whole molecule. Whether a search finds such a form is partly chance, and can make similar precursors' binding differ by over 2 eV. The precursor's carbon has no sink in the model's main runs, so any that stays shuts the face, and limits the growth by assumption. A lack of deposition by the precursor alone, or a window's upper end, is therefore no sign that it's stable. In the other limit, if its carbon can also become graphite with no barrier, which may be too easy, the precursor alone first goes on depositing at 475 °C in rev-vdW-DF2. Only bare C atoms and chains become graphite, so any other fragments can jam the face, and delay that by over 100 K. Each functional takes free Co(iPr-amd)2 at its own lowest spin, with 1 unpaired electron in rev-vdW-DF2, but 3 in r²SCAN+rVV10 and 3 in RPBE. On the face they all began from rev-vdW-DF2's spin, so one that favours another may bind it too weakly, by up to several tenths of an eV.", "rev-vdW-DF2": 0.0, "r²SCAN+rVV10": 0.0, "optB88-vdW": 0.0, "RPBE": 0.0}, {"member": "Co(iPr-dad)2", "note": "The precursor's carbon has no sink in the model's main runs, so any that stays shuts the face, and limits the growth by assumption. A lack of deposition by the precursor alone, or a window's upper end, is therefore no sign that it's stable. In the other limit, if its carbon can also become graphite with no barrier, which may be too easy, the precursor alone first goes on depositing at 475 °C in rev-vdW-DF2. Only bare C atoms and chains become graphite, so any other fragments can jam the face, and delay that by over 100 K.", "rev-vdW-DF2": 0.0, "r²SCAN+rVV10": 0.0, "optB88-vdW": 0.0, "RPBE": 0.0}, {"member": "Co(tmeda)Cl2", "note": "The precursor's carbon has no sink in the model's main runs, so any that stays shuts the face, and limits the growth by assumption. A lack of deposition by the precursor alone, or a window's upper end, is therefore no sign that it's stable. In the other limit, if its carbon can also become graphite with no barrier, which may be too easy, the precursor alone first goes on depositing at 500 °C in rev-vdW-DF2. Only bare C atoms and chains become graphite, so any other fragments can jam the face, and delay that by over 100 K.", "rev-vdW-DF2": 0.0, "r²SCAN+rVV10": 0.0, "optB88-vdW": 0.0, "RPBE": 0.0}, {"member": "Co2(CO)8", "note": "Any metal from the precursor by itself grows at this compound face's rates, though it would soon cover the face, so such growth may be false. The precursor's carbon has no sink in the model's main runs, so any that stays shuts the face, and limits the growth by assumption. A lack of deposition by the precursor alone, or a window's upper end, is therefore no sign that it's stable. In the other limit, if its carbon can also become graphite with no barrier, which may be too easy, the precursor alone first goes on depositing at 75 °C in rev-vdW-DF2. Only bare C atoms and chains become graphite, so any other fragments can jam the face, and delay that by over 100 K.", "rev-vdW-DF2": 0.0, "r²SCAN+rVV10": 0.0, "optB88-vdW": 0.0, "RPBE": 0.0}, {"member": "CoCl2", "note": "For this halide the functionals may err downhill. rev-vdW-DF2's enthalpy of 1/2 [CoCl2]2(g) → Co(s) + Cl2(g) at 25 °C is 0.99 eV, 40% under ωB97M-V's 1.66 (which uses the metal's measured sublimation), and optB88-vdW's is near it. So their growth, above all by the precursor alone, may be false or begin too cold. Any metal from the precursor by itself grows at this compound face's rates, though it would soon cover the face, so such growth may be false. In rev-vdW-DF2 CoCl2's dose is over 10,000 times its vapour pressure at 50 to 225 °C, so it would probably just condense there. The model doesn't let it, so any growth there may be false. At 175 °C in r²SCAN+rVV10, where no growth is given, Co starts to deposit within 200 more cycles, though perhaps not as the pure film. A functional was run so long at one temperature at most, so growth may start late at others too. At 250 °C in rev-vdW-DF2; 250 °C in r²SCAN+rVV10; 275 °C in optB88-vdW; 400 °C in RPBE the cycles don't settle, but swing, and their mean is given. Such swings need the model's uniform layer, and may not be real. In rev-vdW-DF2 at 225 to 400 °C a dose converts or removes nearly all of the main solid in the one layer within reach, so with a deeper reach it might go on.", "rev-vdW-DF2": 0.0, "r²SCAN+rVV10": 0.0, "optB88-vdW": 0.0, "RPBE": 0.0}, {"member": "CoCp(CO)2", "note": "The precursor's carbon has no sink in the model's main runs, so any that stays shuts the face, and limits the growth by assumption. A lack of deposition by the precursor alone, or a window's upper end, is therefore no sign that it's stable. In the other limit, if its carbon can also become graphite with no barrier, which may be too easy, the precursor alone first goes on depositing at 350 °C in rev-vdW-DF2. Only bare C atoms and chains become graphite, so any other fragments can jam the face, and delay that by over 100 K.", "rev-vdW-DF2": 0.0, "r²SCAN+rVV10": 0.0, "optB88-vdW": 0.0, "RPBE": 0.0}, {"member": "CoCp2", "note": "The precursor's carbon has no sink in the model's main runs, so any that stays shuts the face, and limits the growth by assumption. A lack of deposition by the precursor alone, or a window's upper end, is therefore no sign that it's stable. In the other limit, if its carbon can also become graphite with no barrier, which may be too easy, the precursor alone first goes on depositing at 325 °C in rev-vdW-DF2. Only bare C atoms and chains become graphite, so any other fragments can jam the face, and delay that by over 100 K.", "rev-vdW-DF2": 0.0, "r²SCAN+rVV10": 0.0, "optB88-vdW": 0.0, "RPBE": 0.0}, {"member": "CoH(PF3)4", "note": "Any metal from the precursor by itself grows at this compound face's rates, though it would soon cover the face, so such growth may be false. AlF leaves as fast as its vapour pressure in the model allows at 275 °C in rev-vdW-DF2. That rate is an upper bound, and the pressure can be several powers of ten off, so any etching, onset or end of growth there is unsure.", "rev-vdW-DF2": 0.0, "r²SCAN+rVV10": 0.0, "optB88-vdW": 0.0, "RPBE": 0.0}], "agreement": {"margin": 25.0, "all methods but RPBE": {"on_each_member's_sign": {"agree": 0, "disagree": 0, "too_close_to_tell": 14}, "on_each_pair's_order": {"agree": 0, "disagree": 0, "too_close_to_tell": 91}}, "all methods": {"on_each_member's_sign": {"agree": 0, "disagree": 0, "too_close_to_tell": 14}, "on_each_pair's_order": {"agree": 0, "disagree": 0, "too_close_to_tell": 91}}, "r²SCAN+rVV10 against rev-vdW-DF2": {"on_each_member's_sign": {"agree": 0, "disagree": 0, "too_close_to_tell": 14}, "on_each_pair's_order": {"agree": 0, "disagree": 0, "too_close_to_tell": 91}, "mean_difference": 0.0, "mean_absolute_difference_as_percent_of_the_mean_size": null, "mean_absolute_difference_in_changes_between_members_as_percent_of_their_mean_size": null}, "optB88-vdW against rev-vdW-DF2": {"on_each_member's_sign": {"agree": 0, "disagree": 0, "too_close_to_tell": 14}, "on_each_pair's_order": {"agree": 0, "disagree": 0, "too_close_to_tell": 91}, "mean_difference": 0.0, "mean_absolute_difference_as_percent_of_the_mean_size": null, "mean_absolute_difference_in_changes_between_members_as_percent_of_their_mean_size": null}, "RPBE against rev-vdW-DF2": {"on_each_member's_sign": {"agree": 0, "disagree": 0, "too_close_to_tell": 14}, "on_each_pair's_order": {"agree": 0, "disagree": 0, "too_close_to_tell": 91}, "mean_difference": 0.0, "mean_absolute_difference_as_percent_of_the_mean_size": null, "mean_absolute_difference_in_changes_between_members_as_percent_of_their_mean_size": null}}}]}